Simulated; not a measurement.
{"formula": "PuCm2O6", "space_group": "P-3m1", "property": "band gap", "method": {"name": "HSE06, without phonons or spin–orbit coupling", "program": "dft"}, "notes": ["HSE06 exaggerates a metal's splitting of the spins, and can make a half-metal of one that really has no such gap, or no moments.", "The calculation keeps the crystal's symmetry, so it could miss a gap that needs orbitals or charges to order, or atoms to pair.", "The remaining notes are on the crystal's structure and ground state.", "Nearly all the compounds of Cm from which the hull is built are copies of like elements' compounds, so a missing competing phase is likelier than usual.", "A partly filled 5f shell has several states in r²SCAN, and a calculation can end in one that is up to 0.1 eV per atom above the lowest, with another gap and another ranking of the magnetic orders.", "r²SCAN can give a metal moments that are too large, or that the real one lacks, and can choose the wrong order."], "caution": "Some of these results are doubtful; see the notes after them.", "structure": {"cell": {"a": 3.871, "c": 9.165}, "sites": [["Pu", "1a", 0, 0, 0], ["Cm", "2d", "1/3", "2/3", 0.3325], ["O", "2c", 0, 0, 0.2299], ["O", "2d", "1/3", "2/3", 0.0694], ["O", "2d", "1/3", "2/3", 0.5888]], "relaxed_in": "r²SCAN", "starting_structure": "a guess, made by putting other elements into another crystal's structure, with its cell estimated from like compounds, by learned potentials and a fit to DFT's volumes"}, "values": {"band_gap_eV": 0.0, "gap_of_one_spin_eV": 4.66}, "ground_state": {"method": "r²SCAN", "program": "dft", "energy_above_hull_meV_per_atom": 0, "band_gap_eV": 0.0, "band_gap_with_spin_orbit_eV": 0.0, "magnetic_order": "ferromagnetic", "kind_of_order_is_decided_in_this_method": false}, "notes_on_the_results": {"notes": ["It is a half-metal in HSE06: the minority spin has a gap of 4.66 eV, with the Fermi level about 1.7 eV above the gap's lower edge.", "In r²SCAN it is a half-metal too.", "The remaining notes are on the crystal's structure and ground state.", "One compound that might be among its lowest competing phases, Pu₉CmO₂₀ (structure by analogy, space group P-1, with 30 atoms in its primitive cell), went uncalculated, so the energy above the hull may be too low.", "The ground state's moments on plutonium are the spins alone, without the orbital moments that spin–orbit coupling brings. The real moments on plutonium, and their order, may be quite different, or they may vanish.", "The magnetic order is undecided, since the lowest states are too close to rank with confidence.", "r²SCAN puts the filled 5f levels of plutonium too high and the empty ones too low, which can close a gap, and then makes its magnetic order unreliable. Such salts are usually insulators, so the real crystal may well have a gap."], "on_the_method": {"known_error": "In our tests HSE06 and r²SCAN disagreed on which magnets are half-metals, as on Co₂MnSi and Co₂FeSi, and we have no test of one spin's gap against measurement."}}, "run_times": {"this_property": ["HSE06 single point with band energies, 4 runs (9 atoms, 144 k-points, bands at 7 k-points, spin-polarised): 3.6 to 4.8 min each on 16 vCPUs, summing to 17 min.", "PBEsol+U single point, 3 runs (9 atoms, 36 k-points, spin-polarised): 5 to 9 s each on 4 vCPUs (Intel Xeon), summing to 20 s.", "PBEsol+U search for the lowest filling of the orbitals (9 atoms, 36 k-points, spin-polarised, light settings): 37 s on 4 vCPUs (Intel Xeon).", "Together these used 4.6 vCPU-hours."]}}